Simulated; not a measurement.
{"formula": "SrLa2B18", "space_group": "P4/mmm", "property": "Bader charges", "method": {"name": "r²SCAN, with Bader's analysis of the density", "program": "our DFT code", "known_error": "In our tests on over 100 crystals, our DFT code's and VASP's mean charges of an element differed by 0.01 e in the median, and by about 0.3 e at most, in perchlorates, where our DFT code's match a calculation with all the electrons."}, "notes": ["Sites are numbered by element in the order of the structure's list, and are given only where an element's atoms differ by 0.05 e or more.", "A Bader charge is not an oxidation state: in a salt it's usually smaller, and in an alloy it also counts how the atoms share the space.", "Our own script averages the atoms' charges, and gives any maximum of the density on a bond between two like atoms of a non-metal or metalloid to those atoms.", "Electrons between the atoms, as in an electride, count as an atom's unless the density has a maximum there."], "structure": {"cell": {"a": 4.161, "c": 12.492}, "sites": [["Sr", "1a", 0, 0, 0], ["La", "2g", 0, 0, 0.3351], ["B", "2h", 0.5, 0.5, 0.0676], ["B", "2h", 0.5, 0.5, 0.2668], ["B", "2h", 0.5, 0.5, 0.4002], ["B", "4o", 0.2003, 0.5, 0.5], ["B", "8t", 0.2014, 0.5, 0.1674]], "relaxed_in": "r²SCAN", "starting_structure": "a guess, made by putting other elements into another crystal's structure, and relaxing or resizing it with learned potentials"}, "values": {"mean_charges_e": {"Sr": 1.51, "La": 1.78, "B": -0.28}, "charges_of_unlike_sites_e": {"B1": -0.22, "B2": -0.31, "B3": -0.32, "B4": -0.3, "B5": -0.27}, "mean_basin_volumes_Å3": {"Sr": 16.6, "La": 19.8, "B": 8.9}}, "ground_state": {"method": "r²SCAN", "program": "our DFT code", "energy_above_hull_meV_per_atom": 0, "magnetic_order": "none"}, "run_times": {"this_property": ["Our DFT code, r²SCAN single point with Bader charges (21 atoms, 392 k-points): 12 s on 16 vCPUs (AMD EPYC)."]}}